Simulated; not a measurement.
{"series": "Adsorption of AcOH on bare HfO₂, beyond DFT", "what_changes": "its form and face", "about": "These values are gathered from the members' own records, and the series may have further members that aren't given here. A pair of members is compared in the methods that have both. The methods disagree on it if two put it in opposite orders, each by more than any stated margin, and it's otherwise too close to tell if one is within that margin. Signs are counted likewise. A percentage is null where the mean size is within the margin. Agreement between methods doesn't show that they're right.", "quantities": [{"quantity": "adsorption energy, in eV", "methods_and_checks": ["Plane-wave PAW DFT, with one adsorbate in a periodic slab's cell. A learned potential proposed the poses, r²SCAN+rVV10 relaxed the best, and the other functionals took its lowest structure, which they relaxed again on metals and left as it was elsewhere, so another form may be lower in them. Each value is for the lowest structure found in which the adsorbate stays whole, counted from the clean slab and the free adsorbate, and is negative for binding. A member that reacted in every start, or in effect in its lowest structure, is missing. Reactions weren't searched for and no barrier was calculated, so a member with no remark on a lower product may be only metastable too. Members can also differ in their cell, as each one's coverage shows, and unlike surfaces in their slab's thickness and in how fully they're ended. The methods beyond DFT are single points on r²SCAN+rVV10's structures. The RPA takes the whole slab and PBEsol's orbitals, and rSE adds renormalised single excitations. A CCSD(T)-corrected value is RPA+rSE's on the slab, or failing that r²SCAN+rVV10's, plus CCSD(T)'s difference from it on a capped cluster."], "members": [{"member": "bare monoclinic HfO₂(-111)", "note": "0.8 per nm²; O bonded to the surface's Hf at 2.10 Å; the search also met a lower product of a reaction, at -2.98 eV in r²SCAN+rVV10; in RPA+rSE its class is unchecked against measurements", "RPA+rSE": -1.69, "RPA": -1.52, "r²SCAN+rVV10": -1.73, "rev-vdW-DF2": -1.38, "RPBE-D3": -0.91, "HSE06-D3": -1.66, "ωB97M-V": -1.8}, {"member": "bare monoclinic HfO₂(001)", "note": "0.9 per nm²; O bonded to the surface's Hf at 1.99 Å, hydrogen-bonded, with 1 Hf–O bond of the slab opened; counted from a metastable form of the clean slab; the search also met a lower product of a reaction, at -3.71 eV in r²SCAN+rVV10; in RPA+rSE its class is unchecked against measurements", "RPA+rSE": -2.8, "RPA": -2.75, "r²SCAN+rVV10": -2.92, "rev-vdW-DF2": -2.45, "RPBE-D3": -1.9, "HSE06-D3": -2.91, "ωB97M-V": -2.97}], "agreement": {"margin": 0.05, "all methods": {"on_each_member's_sign": {"agree": 2, "disagree": 0}, "on_each_pair's_order": {"agree": 1, "disagree": 0}}, "RPA against RPA+rSE": {"on_each_member's_sign": {"agree": 2, "disagree": 0}, "on_each_pair's_order": {"agree": 1, "disagree": 0}, "mean_difference": 0.11, "mean_absolute_difference_as_percent_of_the_mean_size": 4.9, "mean_absolute_difference_in_changes_between_members_as_percent_of_their_mean_size": 10.8}, "r²SCAN+rVV10 against RPA+rSE": {"on_each_member's_sign": {"agree": 2, "disagree": 0}, "on_each_pair's_order": {"agree": 1, "disagree": 0}, "mean_difference": -0.08, "mean_absolute_difference_as_percent_of_the_mean_size": 3.6, "mean_absolute_difference_in_changes_between_members_as_percent_of_their_mean_size": 7.2}, "rev-vdW-DF2 against RPA+rSE": {"on_each_member's_sign": {"agree": 2, "disagree": 0}, "on_each_pair's_order": {"agree": 1, "disagree": 0}, "mean_difference": 0.33, "mean_absolute_difference_as_percent_of_the_mean_size": 14.7, "mean_absolute_difference_in_changes_between_members_as_percent_of_their_mean_size": 3.6}, "RPBE-D3 against RPA+rSE": {"on_each_member's_sign": {"agree": 2, "disagree": 0}, "on_each_pair's_order": {"agree": 1, "disagree": 0}, "mean_difference": 0.84, "mean_absolute_difference_as_percent_of_the_mean_size": 37.4, "mean_absolute_difference_in_changes_between_members_as_percent_of_their_mean_size": 10.8}, "HSE06-D3 against RPA+rSE": {"on_each_member's_sign": {"agree": 2, "disagree": 0}, "on_each_pair's_order": {"agree": 1, "disagree": 0}, "mean_difference": -0.04, "mean_absolute_difference_as_percent_of_the_mean_size": 3.1, "mean_absolute_difference_in_changes_between_members_as_percent_of_their_mean_size": 12.6}, "ωB97M-V against RPA+rSE": {"on_each_member's_sign": {"agree": 2, "disagree": 0}, "on_each_pair's_order": {"agree": 1, "disagree": 0}, "mean_difference": -0.14, "mean_absolute_difference_as_percent_of_the_mean_size": 6.2, "mean_absolute_difference_in_changes_between_members_as_percent_of_their_mean_size": 5.4}}}]}